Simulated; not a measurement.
{"material": "P-62m Yb₃Si₅(10-10) on Pnma MoO₃(100)", "family": "metals on semiconductors and insulators", "design": {"substrate": "MoO3", "film": "Yb3Si5", "fit": 1}, "method": "One abrupt interface between two stoichiometric slabs in vacuum, at 0 K, with the film strained to the substrate. Indices are on the axes of each space group's standard setting. Each crystal was relaxed beforehand in r²SCAN+rVV10 in VASP. The learned potential PET-MAD ranked its faces and endings, and with D3 chose the arrangement, and but for magnetic metals and some other magnets set the film's thinning and inner displacements and each slab's far face, which DFT holds as they are. r²SCAN+rVV10 in our DFT code (PAW, 480 eV, dipole correction) relaxed up to 6 Å on each side of the interface, and the same atoms of each slab alone, for up to three pairs of endings. The values are those of the pair with the highest work of separation less the cost of its two cuts, which is the potential's less what the bare slabs gain in DFT. Band edges are those of the unstrained bulk crystals in HSE06, plus any spin–orbit shift from r²SCAN in VASP, lined up by the atoms' potentials in each slab's middle, and followed to the interface along any field there.", "check_against_measurements": {"summary": "The barriers were compared with published measurements on 249 pairs, whatever face was measured and with a pair's two barriers related by its measured gap, and were 0.45 eV off for electrons and 0.53 for holes (root mean square), with the largest misses on wide gaps. Their differences between two substrates under one metal beat predicting none, though for electrons only narrowly without the gaps of over 5 eV, but those between two metals on one substrate didn't: they were 0.44 eV off against 0.38, though 70% of those measured at 0.2 eV or more had the right sign. The works were compared with those of 62 pairs, mostly from liquid drops on ceramics or glass and then raised by 28% (the median by which the solid metals' calculated surface energies exceed their liquids' measured surface tensions), and were 0.76 J/m² too high on average, most of all on nitrides, SiC and diamond, and their differences were worse than predicting none (1.04 against 0.54 J/m²). The dipole is unchecked. Where two metals' barriers were calculated to differ by 0.65 eV or more, the measured difference was typically a third of that, so a ranking of metals is the calculation's, and may not hold in real contacts. The 25 electron barriers that were calculated at 0.6 eV or less, with 1.5 eV or more for holes, were 0.5 eV too low on average. About a fifth of the library was added after this comparison: most of its magnets, ordered alloys and semimetals, every crystal of over 24 atoms, and those with Pr, Nd or a noble gas. Eleven electron barriers with those metals, seven of them Cr's, were then 0.77 eV off, or 0.43 without Cr on BN, which was 2.2 eV too low. Three more were stopped unfinished.", "properties": {"electron barrier": {"bar": "missed, with an error in a change of substrate of 0.63 eV, against a bar of 0.40 and 1.31 for predicting no change", "least_change_taken_as_resolved": "0.65 eV"}, "hole barrier": {"bar": "missed, with an error in a change of substrate of 0.80 eV, against a bar of 0.40 and 1.71 for predicting no change", "least_change_taken_as_resolved": "0.8 eV"}}, "failed": {"a barrier's change between two metals on one substrate": "an error of 0.44 eV, against a bar of 0.40 and 0.38 for predicting no change", "work of separation": "an error in a change of 1.04 J/m², against a bar of 0.45 and 0.54 for predicting no change"}}, "warnings": ["Nothing tests how far the two crystals would react in time, or whether this interface could be grown. Other faces, endings or oxygen contents can give very different values."], "caution": "Some of these results are doubtful; see the notes after them.", "substrate": {"formula": "MoO3", "space_group": "Pnma", "lattice_lengths_A": [13.616, 3.687, 3.901], "face": "(100)", "cells_in_the_ending": 1, "outer_planes_before_relaxing": "O, MoO at 1.8 Å, O at 2.2 Å", "on_the_relaxed_bare_face": "each element's outermost atom lies at a depth of 0.0 Å for O and 1.7 Å for Mo", "hse06_gap_eV": 3.2, "r2scan_rvv10_gap_without_spin_orbit_coupling_eV": 2.25, "spin_orbit_coupling_included": true, "bare_ionisation_energy_eV": 9.57, "bare_electron_affinity_eV": 6.37}, "film": {"formula": "Yb3Si5", "space_group": "P-62m", "lattice_lengths_A": [6.852, 6.852, 4.198], "face": "(10-10)", "cells_in_the_ending": 1, "outer_planes_before_relaxing": "YbSi, YbSi₂ at 2.0 Å", "on_the_relaxed_bare_face": "each element's outermost atom lies at a depth of 0.0 Å for Si and 0.1 Å for Yb", "note": "The lattice lengths are the unstrained crystal's, and the bare levels the strained film's.", "bare_work_function_eV": 3.5}, "fit": "2 cells of Yb₃Si₅(10-10) on 4 of MoO₃(100), with [1-21-3] along [001], in 57.5 Å² and 128 atoms; the film is strained by +4.0% and −3.8% in the plane and +0.3% along its normal", "values": {"electron_barrier_eV": 0.19, "hole_barrier_eV": 3.01, "work_of_separation_J_per_m2": 3.19, "shortest_distance_across_A": 1.64, "interface_dipole_eV": -3.06}, "standard_errors": {"electron_barrier_eV": 0.2, "hole_barrier_eV": 0.2, "interface_dipole_eV": 0.2}, "definitions": {"electron_barrier_eV": "The substrate's conduction edge less the Fermi level.", "hole_barrier_eV": "The Fermi level less the substrate's valence edge.", "work_of_separation_J_per_m2": "The energy to part the interface into two relaxed slabs, with the film still strained.", "shortest_distance_across_A": "The shortest distance between an atom of the substrate and one of the film.", "interface_dipole_eV": "How far joining raises the film's levels against the substrate's, from where a common vacuum level puts them.", "standard_errors": "Rough allowances for tied endings, a field in a slab, charge in r²SCAN's bands or a semimetal's gap on the k-mesh. They aren't statistical, and leave out the method's own error."}, "search": ["the learned potential PET-MAD, with D3's dispersion, relaxed 32 placings of 2 pairs of endings, and has a work of separation of 2.66 J/m² for this one", "MoO₃ ends, before relaxing and in one cell of its face, in O, MoO at 1.8 Å, O at 2.2 Å", "Yb₃Si₅ ends, before relaxing and in one cell of its face, in YbSi, YbSi₂ at 2.0 Å", "the potential has no spin, and was given Ca in place of Yb"], "other_endings": ["in the same DFT with Yb₃Si₅ ending in YbSi₂, YbSi₂ at 2.1 Å, which ranks 1.28 J/m² behind: electron barrier 0.20 eV, hole barrier 3.00 eV, dipole −2.39 eV and work of separation 1.95 J/m², with a bare work function of 4.18 eV for Yb₃Si₅ and Si–O nearest across (its joined cell's furthest atom, of Yb, moved 1.55 Å; less sure, for charge in r²SCAN's own bands, a rearranged joined cell and the start of a reaction or of mixing)"], "bonding": "shortest distance across 1.64 Å (Si–O, the film's atom first); contacts within 1.17 times their covalent radii and 0.7 Å of both atoms' shortest: Si–O 3.5 per nm² at 1.64–1.67 Å, Yb–O 22.6 per nm² at 2.17–2.60 Å, Yb–Mo 1.7 per nm² at 2.89 Å", "structure": {"cell_A": [[0.0, 7.803, 0.0], [-7.374, -3.901, 0.0], [0.0, 0.0, 44.8]], "symbols": "O Mo O O O O Mo O O Mo O O O O Mo O O Mo O O O O Mo O O Mo O O O O Mo O O Mo O O O O Mo O O Mo O O O O Mo O O Mo O O O O Mo O O Mo O O O O Mo O O Mo O O O O Mo O O Mo O O O O Mo O O Mo O O O O Mo O O Mo O O O O Mo O Si Si Yb Yb Si Si Yb Si Si Si Yb Yb Si Si Yb Si Si Si Yb Yb Si Si Yb Si Si Si Yb Yb Si Si Yb Si", "substrate_atoms": 96, "positions_from_the_learned_potential_A": [[-2.77, 0.11, 6.92], [-2.77, 0.28, 8.58], [-2.77, 2.02, 8.79], [-0.93, -0.02, 9.12], [-2.77, 3.9, 10.96], [-0.93, 1.88, 11.25], [-0.92, 3.61, 11.48], [-0.92, 3.77, 13.15], [-2.77, 1.82, 13.74], [-2.77, 1.65, 15.41], [-2.77, 3.82, 15.63], [-0.92, 1.95, 15.94], [-2.77, 1.95, 17.76], [-0.92, 0.08, 18.07], [-0.92, 2.25, 18.29], [-0.92, 2.08, 19.96], [-2.77, 0.13, 20.55], [-2.75, 0.26, 22.2], [-2.76, 2.03, 22.47], [-0.92, 0.07, 22.81], [-2.79, 3.89, 25.02], [-0.81, 1.94, 25.45], [-0.93, 3.86, 25.12], [-1.09, 4.04, 27.2], [-2.77, 4.01, 6.92], [-2.77, 4.18, 8.58], [-2.77, 5.92, 8.79], [-0.93, 3.89, 9.12], [-2.77, 0.0, 10.96], [-0.93, 5.78, 11.25], [-0.92, -0.29, 11.48], [-0.92, -0.13, 13.15], [-2.77, 5.72, 13.74], [-2.77, 5.55, 15.41], [-2.77, -0.08, 15.63], [-0.92, 5.85, 15.94], [-2.77, 5.85, 17.76], [-0.92, 3.98, 18.07], [-0.92, 6.15, 18.29], [-0.92, 5.99, 19.96], [-2.77, 4.04, 20.55], [-2.74, 4.14, 22.2], [-2.74, 5.91, 22.48], [-0.89, 3.89, 23.0], [-2.67, 0.05, 24.78], [-0.99, 5.81, 25.12], [-0.91, -0.07, 25.36], [-1.0, -0.34, 27.15], [-6.45, 4.01, 6.92], [-6.45, 4.18, 8.58], [-6.46, -1.89, 8.79], [-4.61, 3.89, 9.12], [-6.46, 0.0, 10.96], [-4.61, -2.02, 11.25], [-4.61, -0.29, 11.48], [-4.61, -0.13, 13.15], [-6.45, -2.08, 13.74], [-6.45, -2.25, 15.41], [-6.45, -0.08, 15.63], [-4.61, -1.95, 15.94], [-6.45, -1.95, 17.76], [-4.61, 3.98, 18.07], [-4.61, -1.65, 18.29], [-4.61, -1.82, 19.96], [-6.45, 4.04, 20.55], [-6.5, 4.17, 22.19], [-6.43, -1.86, 22.47], [-4.59, 3.92, 22.87], [-6.41, 0.04, 25.17], [-4.61, -1.91, 25.0], [-4.57, 0.15, 25.12], [-4.3, -0.22, 26.97], [-6.45, 0.11, 6.92], [-6.45, 0.28, 8.58], [-6.46, 2.02, 8.79], [-4.61, -0.02, 9.12], [-6.46, 3.9, 10.96], [-4.61, 1.88, 11.25], [-4.61, 3.61, 11.48], [-4.61, 3.77, 13.15], [-6.45, 1.82, 13.74], [-6.45, 1.65, 15.41], [-6.45, 3.82, 15.63], [-4.61, 1.95, 15.94], [-6.45, 1.95, 17.76], [-4.61, 0.08, 18.07], [-4.61, 2.25, 18.29], [-4.61, 2.08, 19.96], [-6.45, 0.13, 20.55], [-6.44, 0.24, 22.21], [-6.48, 2.01, 22.49], [-4.63, 0.08, 22.94], [-6.54, 3.91, 24.83], [-4.62, 2.01, 25.1], [-4.64, 3.94, 24.92], [-4.83, 4.28, 26.97], [-6.7, -0.21, 37.8], [-0.59, 1.73, 37.85], [-3.63, 0.77, 37.88], [-1.78, 3.68, 35.74], [-6.09, 0.79, 35.77], [-1.13, 0.81, 35.76], [-3.6, 0.86, 33.75], [-6.71, -0.23, 33.74], [-1.13, 0.81, 31.66], [-2.37, -1.15, 31.68], [-1.72, 3.67, 31.83], [-3.74, 0.49, 29.06], [-0.58, 1.87, 29.62], [-6.61, -0.08, 29.78], [-2.85, 5.77, 26.65], [-1.98, 3.46, 28.49], [-3.02, 5.64, 37.8], [-4.28, 3.68, 37.85], [-7.31, 2.72, 37.88], [-5.47, -2.17, 35.74], [-2.4, -1.16, 35.77], [-4.82, 2.76, 35.76], [-7.29, 2.81, 33.75], [-3.03, 5.62, 33.74], [-4.85, 2.83, 32.1], [-6.06, 0.87, 31.79], [-5.5, -2.09, 31.78], [-0.0, 6.68, 29.1], [-4.39, 3.66, 30.05], [-2.95, 5.43, 29.73], [-6.29, -1.66, 26.92], [-4.33, 2.94, 27.86]], "relaxed_positions_A": [[-2.77, 0.11, 6.92], [-2.77, 0.28, 8.58], [-2.77, 2.02, 8.79], [-0.93, -0.02, 9.12], [-2.77, 3.9, 10.96], [-0.93, 1.88, 11.25], [-0.92, 3.61, 11.48], [-0.92, 3.77, 13.15], [-2.77, 1.82, 13.74], [-2.77, 1.65, 15.41], [-2.77, 3.82, 15.63], [-0.92, 1.95, 15.94], [-2.77, 1.95, 17.76], [-0.92, 0.08, 18.07], [-0.92, 2.25, 18.29], [-0.92, 2.08, 19.96], [-2.77, 0.13, 20.55], [-2.8, 0.12, 22.22], [-2.79, 2.1, 22.47], [-0.92, 0.16, 22.86], [-2.79, 4.14, 24.96], [-0.99, 2.13, 25.08], [-0.94, 4.07, 24.93], [-1.13, 4.19, 26.97], [-2.77, 4.01, 6.92], [-2.77, 4.18, 8.58], [-2.77, 5.92, 8.79], [-0.93, 3.89, 9.12], [-2.77, 0.0, 10.96], [-0.93, 5.78, 11.25], [-0.92, -0.29, 11.48], [-0.92, -0.13, 13.15], [-2.77, 5.72, 13.74], [-2.77, 5.55, 15.41], [-2.77, -0.08, 15.63], [-0.92, 5.85, 15.94], [-2.77, 5.85, 17.76], [-0.92, 3.98, 18.07], [-0.92, 6.15, 18.29], [-0.92, 5.99, 19.96], [-2.77, 4.04, 20.55], [-2.76, 4.02, 22.21], [-2.76, 5.98, 22.46], [-0.9, 4.02, 22.91], [-2.77, 0.03, 24.6], [-0.87, 5.98, 24.93], [-0.94, 0.16, 24.95], [-0.86, 0.0, 26.87], [-6.45, 4.01, 6.92], [-6.45, 4.18, 8.58], [-6.46, -1.89, 8.79], [-4.61, 3.89, 9.12], [-6.46, 0.0, 10.96], [-4.61, -2.02, 11.25], [-4.61, -0.29, 11.48], [-4.61, -0.13, 13.15], [-6.45, -2.08, 13.74], [-6.45, -2.25, 15.41], [-6.45, -0.08, 15.63], [-4.61, -1.95, 15.94], [-6.45, -1.95, 17.76], [-4.61, 3.98, 18.07], [-4.61, -1.65, 18.29], [-4.61, -1.82, 19.96], [-6.45, 4.04, 20.55], [-6.45, 4.02, 22.21], [-6.44, -1.8, 22.47], [-4.59, 4.06, 23.01], [-6.39, 0.09, 25.18], [-4.63, -1.82, 25.49], [-4.57, 0.29, 25.19], [-3.89, 0.31, 26.92], [-6.45, 0.11, 6.92], [-6.45, 0.28, 8.58], [-6.46, 2.02, 8.79], [-4.61, -0.02, 9.12], [-6.46, 3.9, 10.96], [-4.61, 1.88, 11.25], [-4.61, 3.61, 11.48], [-4.61, 3.77, 13.15], [-6.45, 1.82, 13.74], [-6.45, 1.65, 15.41], [-6.45, 3.82, 15.63], [-4.61, 1.95, 15.94], [-6.45, 1.95, 17.76], [-4.61, 0.08, 18.07], [-4.61, 2.25, 18.29], [-4.61, 2.08, 19.96], [-6.45, 0.13, 20.55], [-6.43, 0.12, 22.2], [-6.45, 2.1, 22.48], [-4.65, 0.15, 23.0], [-6.48, 4.18, 24.76], [-4.61, 2.14, 25.07], [-4.63, 3.99, 25.04], [-5.3, 3.98, 27.32], [-6.34, 0.07, 37.05], [-0.23, 2.01, 37.1], [-3.26, 1.05, 37.13], [-1.42, 3.96, 34.99], [-5.73, 1.08, 35.03], [-0.77, 1.1, 35.01], [-3.24, 1.15, 33.01], [-6.35, 0.05, 33.0], [-0.65, 1.4, 31.66], [-1.95, -0.7, 31.1], [-1.32, 4.14, 31.22], [-3.22, 0.96, 28.88], [-0.3, 2.08, 29.4], [-6.29, 0.13, 29.07], [-2.61, 6.13, 26.43], [-1.75, 3.76, 28.42], [-2.65, 5.92, 37.05], [-3.92, 3.96, 37.1], [-6.95, 3.0, 37.13], [-5.11, -1.89, 34.99], [-2.04, -0.87, 35.03], [-4.46, 3.05, 35.01], [-6.93, 3.1, 33.01], [-2.66, 5.9, 33.0], [-3.97, 3.99, 32.91], [-5.72, 1.14, 31.06], [-5.06, -1.81, 31.02], [0.2, 6.95, 28.65], [-4.43, 3.06, 30.74], [-2.71, 5.81, 29.28], [-6.62, -1.87, 26.6], [-4.15, 3.95, 28.54]], "largest_force_eV_per_A": 0.203}, "notes_on_the_results": {"known_limit": "Against measurements of liquid metals on crystals with a gap, this method's works of separation did worse than predicting no change. They are those of ideal, clean faces, and can be many times the measured ones, above all on diamond, SiC and nitrides. ", "warnings": ["The Fermi level has reached r²SCAN's own conduction band, whose carriers hold it back, so the barriers are less sure. The edges are read just behind the relaxed atoms.", "The joined cell has rearranged, moving an atom of Si in Yb₃Si₅ by 3.2 Å, and another search could end elsewhere.", "The crystals have begun to react or mix, and the values include that. These atoms have lost at least half of their shortest bonds to their own crystal, and are bonded to the other: 1 O of MoO₃ (from Mo to Si) and 1 Yb of Yb₃Si₅ (from Si to O).", "In the joined cell, through much of the slab of Yb₃Si₅, some distances between neighbours have changed by about 0.7 Å beyond any strain, so it may no longer have the structure that is named.", "Relaxation hadn't settled in the joined cell (0.20 eV/Å)."]}, "run_times": ["structure search with the learned potential PET-MAD and D3 (128 atoms): 418 s on 16 vCPUs (AMD EPYC).", "r²SCAN+rVV10 potentials and edges of a bulk crystal in our DFT code (16 atoms): 6 s on 16 vCPUs (AMD EPYC).", "HSE06 band edges of a bulk crystal in our DFT code (16 atoms): 13 s on 16 vCPUs (Intel Xeon).", "r²SCAN+rVV10 relaxation of a slab in our DFT code, 7 runs (32 to 128 atoms): 84 to 3,854 s each on 16 vCPUs (AMD EPYC, Intel Xeon).", "r²SCAN+rVV10 single point of a slab in our DFT code, 4 runs (32 to 128 atoms): 102 to 1,319 s each on 16 vCPUs (AMD EPYC, Intel Xeon).", "r²SCAN+rVV10 relaxation of a slab in our DFT code (96 atoms): 64 s on 16 vCPUs (AMD EPYC).", "r²SCAN+rVV10 single point of a slab in our DFT code (96 atoms): 158 s on 16 vCPUs (AMD EPYC)."]}